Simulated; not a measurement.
{"series": "Adsorption of SiH4 on bare Al₂O₃", "what_changes": "its form and face", "about": "These values are gathered from the members' own records, and the series may have further members that aren't given here. A pair of members is compared in the methods that have both. The methods disagree on it if two put it in opposite orders, each by more than any stated margin, and it's otherwise too close to tell if one is within that margin. Signs are counted likewise. A percentage is null where the mean size is within the margin. Agreement between methods doesn't show that they're right.", "quantities": [{"quantity": "adsorption energy, in eV", "methods_and_checks": ["Plane-wave PAW DFT, with one adsorbate in a periodic slab's cell. A learned potential proposed the poses, r²SCAN+rVV10 relaxed the best, and the other functionals took its lowest structure, which they relaxed again on metals and left as it was elsewhere, so another form may be lower in them. Each value is for the lowest structure found in which the adsorbate stays whole, counted from the clean slab and the free adsorbate, and is negative for binding. A member that reacted in every start, or in effect in its lowest structure, is missing. Reactions weren't searched for and no barrier was calculated, so a member with no remark on a lower product may be only metastable too. Members can also differ in their cell, as each one's coverage shows, and unlike surfaces in their slab's thickness and in how fully they're ended."], "members": [{"member": "bare α-Al₂O₃(0001)", "note": "0.7 per nm²; H partly bonded to the surface's Al at 1.88 Å; the search also met a lower product of a reaction, at -1.11 eV in r²SCAN+rVV10; its class is unchecked against measurements", "r²SCAN+rVV10": -0.54, "rev-vdW-DF2": -0.48, "RPBE-D3": -0.49, "HSE06-D3": -0.64, "ωB97M-V": -0.53}, {"member": "bare α-Al₂O₃(1-102)", "note": "0.8 per nm²; Si bonded to the surface's O at 1.70 Å; its class is unchecked against measurements", "r²SCAN+rVV10": -0.9, "rev-vdW-DF2": -0.68, "RPBE-D3": -0.62, "HSE06-D3": -1.03, "ωB97M-V": -0.81}, {"member": "bare amorphous Al₂O₃", "note": "0.9 per nm²; H partly bonded to the surface's Al at 2.05 Å; the search also met a lower product of a reaction, at -1.44 eV in r²SCAN+rVV10; its class is unchecked against measurements. ", "r²SCAN+rVV10": -0.4, "rev-vdW-DF2": -0.35, "RPBE-D3": -0.33, "HSE06-D3": -0.48, "ωB97M-V": -0.41}], "agreement": {"margin": 0.05, "all methods": {"on_each_member's_sign": {"agree": 3, "disagree": 0}, "on_each_pair's_order": {"agree": 3, "disagree": 0}}, "rev-vdW-DF2 against r²SCAN+rVV10": {"on_each_member's_sign": {"agree": 3, "disagree": 0}, "on_each_pair's_order": {"agree": 3, "disagree": 0}, "mean_difference": 0.11, "mean_absolute_difference_as_percent_of_the_mean_size": 17.9, "mean_absolute_difference_in_changes_between_members_as_percent_of_their_mean_size": 34.0}, "RPBE-D3 against r²SCAN+rVV10": {"on_each_member's_sign": {"agree": 3, "disagree": 0}, "on_each_pair's_order": {"agree": 3, "disagree": 0}, "mean_difference": 0.133, "mean_absolute_difference_as_percent_of_the_mean_size": 21.7, "mean_absolute_difference_in_changes_between_members_as_percent_of_their_mean_size": 46.0}, "HSE06-D3 against r²SCAN+rVV10": {"on_each_member's_sign": {"agree": 3, "disagree": 0}, "on_each_pair's_order": {"agree": 3, "disagree": 0}, "mean_difference": -0.103, "mean_absolute_difference_as_percent_of_the_mean_size": 16.8, "mean_absolute_difference_in_changes_between_members_as_percent_of_their_mean_size": 10.0}, "ωB97M-V against r²SCAN+rVV10": {"on_each_member's_sign": {"agree": 3, "disagree": 0}, "on_each_pair's_order": {"agree": 3, "disagree": 0}, "mean_difference": 0.03, "mean_absolute_difference_as_percent_of_the_mean_size": 6.0, "mean_absolute_difference_in_changes_between_members_as_percent_of_their_mean_size": 20.0}}}]}